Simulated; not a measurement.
{"reaction": "Ga(C2H5)3 + Ga(CH3)3 → Ga(C2H5)2(CH3) + Ga(C2H5)(CH3)2", "what": "Exchange of ligands in the gas: C2H5 on Ga changes places with CH3 on the Ga of Ga(CH3)3.", "about": "One reaction of two uncharged molecules in the gas. The first is a precursor for atomic layer or chemical vapour deposition, a fragment of one or the product of its earlier exchanges, and the other a co-reactant, etchant, by-product or radical that it may meet. Such reactions run where doses overlap, and are only analogues of those on a surface. The reaction was listed by rule, so the same pair may react faster in another way, and its molecules may never have been made. Each is taken as a monomer, though some, such as BH3 and many of Al's, dimerise. Formulas show which atoms are joined, and no multiple bonds.", "method": {"program": "PySCF 2.15.1, in Gaussian basis sets with density fitting. Elements beyond Kr have scalar-relativistic core potentials, and lighter ones no relativity.", "search": "The learned potential OrbMol-v2 searched each molecule's shapes, conformers and spins. It sought the path from random guesses with the bonds half made, and by drawing the free molecules together, and followed each saddle down on both sides. Isomers of one complex are taken to interconvert freely.", "structures": "The lowest few forms of each molecule and the lowest path's saddles were relaxed in ωB97X-D3(BJ), in def2-TZVP with def2-SVP on C and H. So were that path's intermediates, and the reactants' complex and the deepest one where the potential binds them by over 34 kJ/mol, in one whole spin. That functional also gave the harmonic vibrations (by finite differences), the dipoles, the Mayer bond orders and the Hirshfeld charges, whose free atoms are spherical, spin-restricted Hartree–Fock ones.", "energies": "Single points on those structures in def2-TZVPD, with no counterpoise correction. ωB97M-V is the main method, and each molecule has the spin that is lowest in it. Open shells are unrestricted, and so is a singlet saddle, pair's complex or molecule with a partly filled d shell, where ωB97X-D3(BJ) finds that lower. Those states were tested for stability only in that functional, from which the others start. The d⁰ molecules of Cr, Ru and Os were tested too, unless a doubt says otherwise, but are taken as open shells only where all four functionals prefer that by 8 kJ/mol or more, since exact exchange favours it. Other singlet molecules are restricted and untested. r²SCAN has no exact exchange, and usually puts barriers too low. Spin–orbit coupling is left out, but for the levels of free O, OH and halogen atoms, which are from separate first-order PBE0 runs in our DFT code.", "CCSD(T)": "On restricted Hartree–Fock orbitals with a frozen core, in def2-TZVPP, plus MP2's change on going to def2-QZVPP. It isn't extrapolated to a complete basis. Transition metals' outer s and p shells, and the d shells of Ga to Br and In to I, are correlated in these valence bases with no counterpoise correction, which overbinds their saddles and complexes (by up to 26 kJ/mol, or 39%, in a few tests in MP2).", "thermal_terms": "Ideal gases at 1 bar, of rigid rotors with unscaled harmonic vibrations, each in one conformer. The entropy of modes under about 100 cm⁻¹ is damped by Grimme's formula. All the methods share these terms."}, "known_errors": ["Against measurements on small molecules, ωB97M-V missed three of our five marks. Its reaction enthalpies are off by 7 kJ/mol on average (8%) in 27 cases with no transition metal, which passed, and by 20 (24%) in 14 with one, which missed. Its 16 rates of abstraction are off threefold on average, which passed. Its 12 other rates are off twentyfold, and their changes between like cases by 106%, which missed. The worst are its only two of transition metals: Ti(NMe2)4 with NH3 is ten million times too slow, for no known reason, and Fe(CO)4 with H2, which changes spin, 20,000 times too fast. Its 20 activation energies are off by 7 kJ/mol (42%), which missed. In that order CCSD(T), which lacks that Ti case, is off by 6%, 16%, elevenfold, eightfold and 21%. Four more cases have no calculated rate. Nearly all the rates are of silanes and germanes, and none is of Mo, W, Ru, Rh or Ir, nor of an exchange between centres, a silylation, an addition to an oxo or a transfer of O.", "In 47 random cases with a rate, most of them small, a separate search from other random starts gave one over ten times higher in 1 (2%), by 300,000 times, and over ten times lower in 2.", "DFT refines only the potential's lowest saddle for a stage, unless that fails. "], "molecules": {"Ga(C2H5)3": {"spin": "singlet", "reacting_bonds": ["Ga–C 1.98 Å, order 1.01"], "charges_e": ["Ga +0.50"], "dipole_D": 0.0, "symmetry_number": 3}, "Ga(CH3)3": {"spin": "singlet", "reacting_bonds": ["Ga–C 1.97 Å, order 1.03"], "charges_e": ["Ga +0.52"], "dipole_D": 0.0, "symmetry_number": 6}, "Ga(C2H5)2(CH3)": {"spin": "singlet", "reacting_bonds": ["Ga–C 1.97 Å, order 1.05"], "charges_e": ["Ga +0.51"], "dipole_D": 0.09, "symmetry_number": 1}, "Ga(C2H5)(CH3)2": {"spin": "singlet", "reacting_bonds": ["Ga–C 1.98 Å, order 0.99"], "charges_e": ["Ga +0.51"], "dipole_D": 0.08, "symmetry_number": 1}}, "reaction_enthalpy_at_298_K_kJ_mol": {"ωB97M-V": -0.5, "PW6B95-D3(BJ)": -0.5, "PBE0-D3(BJ)": -0.5, "r²SCAN-D4": -0.5, "CCSD(T)": -0.4, "range": "0.1 kJ/mol, of values near zero", "signs": "too near zero to tell"}, "of_which_zero_point_kJ_mol": 0.1, "reaction_entropy_at_298_K_J_mol_K": 22.7, "ωB97M-V_reaction_free_energy_at_1_bar_kJ_mol": {"100 °C": -9.1, "200 °C": -11.5, "300 °C": -13.9, "400 °C": -16.4}, "paths": [{"whole_spin": "singlet", "tries": 280, "path": "The lowest found, which DFT didn't confirm whole, so it has no rate. A lower one may exist.", "stages": [{"no_saddle_in_DFT": "The potential has one between the reactants' complex and the products' complex. DFT converged no saddle from it.", "electronic_energy_of_the_potentials_saddle_over_the_free_reactants_kJ_mol": {"ωB97M-V": -45.5, "PW6B95-D3(BJ)": -48.1, "PBE0-D3(BJ)": -47.3, "r²SCAN-D4": -53.0, "range": "7.5 kJ/mol, 15% of their mean size", "signs": "agree"}}], "lowest_complexes_found": [{"what": "the products' complex", "enthalpy_over_the_free_reactants_at_298_K_kJ_mol": {"ωB97M-V": -36.1, "PW6B95-D3(BJ)": -36.4, "PBE0-D3(BJ)": -39.7, "r²SCAN-D4": -45.1, "range": "9.0 kJ/mol, 23% of their mean size", "signs": "agree"}, "entropy_at_298_K_J_mol_K": -197.2, "parting": ["Ga–C 3.69 Å, order 0.00", "Ga–C 2.19 Å, order 0.52"], "forming": ["Ga–C 2.18 Å, order 0.57", "Ga–C 1.98 Å, order 1.07"], "other_bonds_between_the_two": ["Ga–Ga 2.54 Å, order 0.23", "Ga–C 2.20 Å, order 0.55"], "charge_on_the_first_reactants_atoms_e": -0.08}, {"what": "an intermediate with both the old and the new bonds, off the path that was found", "enthalpy_over_the_free_reactants_at_298_K_kJ_mol": {"ωB97M-V": -25.2, "PW6B95-D3(BJ)": -24.9, "PBE0-D3(BJ)": -26.5, "r²SCAN-D4": -32.9, "range": "8.0 kJ/mol, 29% of their mean size", "signs": "agree"}, "entropy_at_298_K_J_mol_K": -198.5, "parting": ["Ga–C 2.11 Å, order 0.69", "Ga–C 2.10 Å, order 0.70"], "forming": ["Ga–C 2.32 Å, order 0.39", "Ga–C 2.35 Å, order 0.35"], "other_bonds_between_the_two": ["Ga–Ga 2.57 Å, order 0.23"], "charge_on_the_first_reactants_atoms_e": 0.0}]}], "run_times": ["search over shapes, conformers and spins, with the learned potential OrbMol-v2, 4 runs (13 to 22 atoms): 19 to 60 s each on 4 vCPUs (Intel Xeon).", "ωB97X-D3(BJ) relaxations and vibrations, and single points in four functionals, in PySCF, 3 runs (16 to 22 atoms): 351 to 920 s each on 8 vCPUs (AMD EPYC, Intel Xeon).", "ωB97X-D3(BJ) relaxations and vibrations, and single points in four functionals, in PySCF (13 atoms): 341 s on 4 vCPUs (Intel Xeon).", "search for a reaction's path, with the learned potential OrbMol-v2, 2 runs (35 atoms): 2,153 to 3,512 s each on 16 vCPUs (AMD EPYC, Intel Xeon).", "ωB97X-D3(BJ) saddle search and vibrations, and single points in four functionals, in PySCF (35 atoms): 30,580 s on 16 vCPUs (AMD EPYC).", "ωB97X-D3(BJ) relaxation of a complex, its vibrations, and single points in four functionals, in PySCF, 2 runs (35 atoms): 6,597 to 15,878 s each on 16 vCPUs (AMD EPYC).", "CCSD(T) in a triple-zeta basis, and MP2 in that and a quadruple-zeta one, in PySCF (22 atoms): 4,328 s on 32 vCPUs (AMD EPYC).", "CCSD(T) in a triple-zeta basis, and MP2 in that and a quadruple-zeta one, in PySCF (13 atoms): 567 s on 8 vCPUs (Intel Xeon).", "CCSD(T) in a triple-zeta basis, and MP2 in that and a quadruple-zeta one, in PySCF, 2 runs (16 to 19 atoms): 1,129 to 3,133 s each on 16 vCPUs (AMD EPYC)."]}